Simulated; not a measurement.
{"reaction": "IrH(CO)3 + SiH4 → IrH2(SiH3)(CO)3", "what": "Oxidative addition in the gas: the metal inserts into the Si–H bond of SiH4.", "about": "One reaction of two uncharged molecules in the gas. The first is a precursor for atomic layer or chemical vapour deposition, a fragment of one or the product of its earlier exchanges, and the other a co-reactant, etchant, by-product or radical that it may meet. Such reactions run where doses overlap, and are only analogues of those on a surface. The reaction was listed by rule, so the same pair may react faster in another way, and its molecules may never have been made. Each is taken as a monomer, though some, such as BH3 and many of Al's, dimerise. Formulas show which atoms are joined, and no multiple bonds.", "method": {"program": "PySCF 2.15.1, in Gaussian basis sets with density fitting. Elements beyond Kr have scalar-relativistic core potentials, and lighter ones no relativity.", "search": "The learned potential OrbMol-v2 searched each molecule's shapes, conformers and spins. It sought the path from random guesses with the bonds half made, and by drawing the free molecules together, and followed each saddle down on both sides. Isomers of one complex are taken to interconvert freely.", "structures": "The lowest few forms of each molecule and the lowest path's saddles were relaxed in ωB97X-D3(BJ), in def2-TZVP with def2-SVP on C and H. So were that path's intermediates, and the reactants' complex and the deepest one where the potential binds them by over 34 kJ/mol, in one whole spin. That functional also gave the harmonic vibrations (by finite differences), the dipoles, the Mayer bond orders and the Hirshfeld charges, whose free atoms are spherical, spin-restricted Hartree–Fock ones.", "energies": "Single points on those structures in def2-TZVPD, with no counterpoise correction. ωB97M-V is the main method, and each molecule has the spin that is lowest in it. Open shells are unrestricted, and so is a singlet saddle, pair's complex or molecule with a partly filled d shell, where ωB97X-D3(BJ) finds that lower. Those states were tested for stability only in that functional, from which the others start. The d⁰ molecules of Cr, Ru and Os were tested too, unless a doubt says otherwise, but are taken as open shells only where all four functionals prefer that by 8 kJ/mol or more, since exact exchange favours it. Other singlet molecules are restricted and untested. r²SCAN has no exact exchange, and usually puts barriers too low. Spin–orbit coupling is left out, but for the levels of free O, OH and halogen atoms, which are from separate first-order PBE0 runs in our DFT code.", "CCSD(T)": "On restricted Hartree–Fock orbitals with a frozen core, in def2-TZVPP, plus MP2's change on going to def2-QZVPP. It isn't extrapolated to a complete basis. Transition metals' outer s and p shells, and the d shells of Ga to Br and In to I, are correlated in these valence bases with no counterpoise correction, which overbinds their saddles and complexes (by up to 26 kJ/mol, or 39%, in a few tests in MP2).", "thermal_terms": "Ideal gases at 1 bar, of rigid rotors with unscaled harmonic vibrations, each in one conformer. The entropy of modes under about 100 cm⁻¹ is damped by Grimme's formula. All the methods share these terms.", "rates": "Transition-state theory from the free reactants over each saddle, with Eckart's tunnelling. That is in series with their meeting, as hard spheres 5 Å across, and with the products' parting, by detailed balance with such a meeting (or for a single product, with its falling apart at kT/h). They're forward rates, in the limit of high pressure, with any complex in a steady state. An error of 10 kJ/mol changes one eightfold at 300 °C. The shared entropies' error can be tenfold too, and isn't in the spread."}, "known_errors": ["Against measurements on small molecules, ωB97M-V missed three of our five marks. Its reaction enthalpies are off by 7 kJ/mol on average (8%) in 27 cases with no transition metal, which passed, and by 20 (24%) in 14 with one, which missed. Its 16 rates of abstraction are off threefold on average, which passed. Its 12 other rates are off twentyfold, and their changes between like cases by 106%, which missed. The worst are its only two of transition metals: Ti(NMe2)4 with NH3 is ten million times too slow, for no known reason, and Fe(CO)4 with H2, which changes spin, 20,000 times too fast. Its 20 activation energies are off by 7 kJ/mol (42%), which missed. In that order CCSD(T), which lacks that Ti case, is off by 6%, 16%, elevenfold, eightfold and 21%. Four more cases have no calculated rate. Nearly all the rates are of silanes and germanes, and none is of Mo, W, Ru, Rh or Ir, nor of an exchange between centres, a silylation, an addition to an oxo or a transfer of O.", "In 47 random cases with a rate, most of them small, a separate search from other random starts gave one over ten times higher in 1 (2%), by 300,000 times, and over ten times lower in 2.", "DFT refines only the potential's lowest saddle for a stage, unless that fails. "], "molecules": {"IrH(CO)3": {"spin": "singlet", "charges_e": ["Ir -0.10"], "dipole_D": 0.53, "symmetry_number": 2}, "SiH4": {"spin": "singlet", "reacting_bonds": ["Si–H 1.48 Å, order 0.96"], "charges_e": ["Si +0.29"], "dipole_D": 0.0, "symmetry_number": 12}, "IrH2(SiH3)(CO)3": {"spin": "singlet", "reacting_bonds": ["Ir–Si 2.41 Å, order 0.73", "Ir–H 1.62 Å, order 0.75"], "charges_e": ["Ir -0.02"], "dipole_D": 2.31, "symmetry_number": 1}}, "the_parted_bond_in_the_product": "Si–H 2.61 Å, order 0.11", "reaction_enthalpy_at_298_K_kJ_mol": {"ωB97M-V": -119.5, "PW6B95-D3(BJ)": -96.4, "PBE0-D3(BJ)": -115.7, "r²SCAN-D4": -111.6, "CCSD(T)": -115.6, "range": "23.1 kJ/mol, 21% of their mean size", "signs": "agree"}, "of_which_zero_point_kJ_mol": 11.0, "reaction_entropy_at_298_K_J_mol_K": -147.4, "ωB97M-V_reaction_free_energy_at_1_bar_kJ_mol": {"100 °C": -64.1, "200 °C": -48.8, "300 °C": -33.7, "400 °C": -18.7}, "paths": [{"whole_spin": "singlet", "tries": 64, "path": "The lowest found. A lower one may exist.", "stages": [{"no_barrier": "On the potential the free reactants can fall together into the product with no barrier. ωB97X-D3(BJ) single points at 19 places on that approach, from +2 to -152 kJ/mol over those molecules in their lowest spins, show none over 4 kJ/mol, though one between two of them wouldn't show, and that functional and basis tend to bind more than ωB97M-V does."}]}], "rates": {"no_saddle": "The methods enter only by the reaction's free energy, so their agreement says nothing of the rate's error.", "°C": [100, 200, 300, 400], "log10_rate_constant_cm3_per_molecule_and_s": {"hard spheres": [-9.4, -9.3, -9.3, -9.3]}, "ωB97M-V_log10_chance_per_collision": [0.0, 0.0, 0.0, 0.0], "ωB97M-V_limited_at_300_°C_by": "the reactants' meeting, so this is only a ceiling, and the need to line up can make the real rate far lower"}, "doubts": ["A single product has to lose its energy in collisions, so at a reactor's low pressure the rate can be far lower, or the product may fall apart in another way."], "run_times": ["search over shapes, conformers and spins, with the learned potential OrbMol-v2, 3 runs (5 to 13 atoms): 13 to 44 s each on 4 vCPUs (AMD EPYC, Intel Xeon).", "ωB97X-D3(BJ) relaxations and vibrations, and single points in four functionals, in PySCF (8 atoms): 1,010 s on 16 vCPUs (AMD EPYC).", "ωB97X-D3(BJ) relaxations and vibrations, and single points in four functionals, in PySCF (5 atoms): 24 s on 4 vCPUs (AMD EPYC).", "ωB97X-D3(BJ) relaxations and vibrations, and single points in four functionals, in PySCF (13 atoms): 1,061 s on 8 vCPUs (AMD EPYC).", "search for a reaction's path, with the learned potential OrbMol-v2 (13 atoms): 210 s on 16 vCPUs (Intel Xeon).", "ωB97X-D3(BJ) single points along a path, in PySCF (13 atoms): 719 s on 8 vCPUs (Intel Xeon).", "CCSD(T) in a triple-zeta basis, and MP2 in that and a quadruple-zeta one, in PySCF, 2 runs (8 to 13 atoms): 777 to 2,855 s each on 16 vCPUs (AMD EPYC, Intel Xeon).", "CCSD(T) in a triple-zeta basis, and MP2 in that and a quadruple-zeta one, in PySCF (5 atoms): 38 s on 4 vCPUs (AMD EPYC)."]}